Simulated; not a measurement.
{"material": "F-43m GaAs(100) on P6₃/mmc CuAlO₂(10-10)", "family": "junctions of semiconductors and insulators", "design": {"substrate": "CuAlO2 P6_3/mmc", "film": "GaAs", "fit": 1}, "method": "One abrupt interface between two stoichiometric slabs in vacuum, at 0 K, with the film strained to the substrate. Indices are on the axes of each space group's standard setting. Each crystal was relaxed beforehand in r²SCAN+rVV10 in VASP. The learned potential PET-MAD ranked its faces and endings, and with D3 chose the arrangement, and but for magnetic metals and some other magnets set the film's thinning and inner displacements and each slab's far face, which DFT holds as they are. r²SCAN+rVV10 in our DFT code (PAW, 480 eV, dipole correction) relaxed up to 6 Å on each side of the interface, and the same atoms of each slab alone, for up to three pairs of endings. The values are those of the pair with the highest work of separation less the cost of its two cuts, which is the potential's less what the bare slabs gain in DFT. Band edges are those of the unstrained bulk crystals in HSE06, plus any spin–orbit shift from r²SCAN in VASP, lined up by the atoms' potentials in each slab's middle, and followed to the interface along any field there.", "check_against_measurements": {"summary": "The valence offsets were compared with published measurements on 103 pairs, whatever face was measured, and the conduction offsets on 40, many of them derived from measured gaps. They were 0.91 and 0.93 eV off (root mean square). Half of the valence offsets were within 0.38 eV, but 19 missed by over 1 eV, and the worst by 3.9 eV. Sorted afterwards, those with a face that is said to be made neutral by a partly filled plane, or with a warning of a field, did no better than predicting no change, and those with a gap of over 6 eV were about 1.2 eV off. The work and the dipole are unchecked. About a fifth of the library was added after this comparison: most of its magnets, ordered alloys and semimetals, every crystal of over 24 atoms, and those with Pr, Nd or a noble gas.", "properties": {"valence offset": {"bar": "missed, with a mean error in a change of 0.92 eV, against a bar of 0.35 and 1.76 for predicting no change", "least_change_taken_as_resolved": "0.95 eV"}, "conduction offset": {"bar": "missed, with a mean error in a change of 0.70 eV, against a bar of 0.35 and 1.42 for predicting no change", "least_change_taken_as_resolved": "0.95 eV"}}}, "known_limit": "Our DFT code often warns that a k-mesh, which is shifted off Γ, lacks the crystal's symmetry. For 107 bulk crystals with that warning, the HSE06 gaps were within 0.1 eV of VASP's. Its effect on the slabs is untested.", "warnings": ["Nothing tests how far the two crystals would react in time, or whether this interface could be grown. Other faces, endings or oxygen contents can give very different values."], "caution": "Some of these results are doubtful; see the notes after them.", "substrate": {"formula": "CuAlO2", "space_group": "P6_3/mmc", "lattice_lengths_A": [2.834, 2.834, 11.297], "face": "(10-10)", "cells_in_the_ending": 1, "outer_planes_before_relaxing": "CuO₂, Al₂ at 0.8 Å, CuO₂ at 1.6 Å, CuO₂ at 2.5 Å", "on_the_relaxed_bare_face": "each element's outermost atom lies at a depth of 0.0 Å for Cu, 0.0 Å for O and 0.8 Å for Al", "hse06_gap_eV": 3.5, "r2scan_rvv10_gap_without_spin_orbit_coupling_eV": 2.26, "spin_orbit_coupling_included": true, "bare_ionisation_energy_eV": 6.17, "bare_electron_affinity_eV": 2.67}, "film": {"formula": "GaAs", "space_group": "F-43m", "lattice_lengths_A": [5.65, 5.65, 5.65], "face": "(100)", "cells_in_the_ending": 2, "outer_planes_before_relaxing": "Ga, As₂ at 1.4 Å, Ga₂ at 2.8 Å", "on_the_relaxed_bare_face": "each element's outermost atom lies at a depth of 0.0 Å for Ga and 0.1 Å for As", "note": "The lattice lengths are the unstrained crystal's, and the bare levels the strained film's.", "hse06_gap_eV": 1.31, "r2scan_rvv10_gap_without_spin_orbit_coupling_eV": 1.02, "spin_orbit_coupling_included": true, "bare_ionisation_energy_eV": 4.87, "bare_electron_affinity_eV": 3.56}, "fit": "4 cells of GaAs(100) on 2 of CuAlO₂(10-10), with [010] along [1-210], in 64.0 Å² and 192 atoms; the film is strained by +0.3% and +0.0% in the plane and −0.1% along its normal", "values": {"valence_offset_eV": 1.94, "conduction_offset_eV": -0.26, "work_of_separation_J_per_m2": 0.6, "shortest_distance_across_A": 2.03, "interface_dipole_eV": 0.63, "alignment": "straddling (type I), with the lower conduction edge in GaAs and the higher valence edge in GaAs"}, "standard_errors": {}, "definitions": {"valence_offset_eV": "The film's valence edge less the substrate's.", "conduction_offset_eV": "The film's conduction edge less the substrate's.", "work_of_separation_J_per_m2": "The energy to part the interface into two relaxed slabs, with the film still strained.", "shortest_distance_across_A": "The shortest distance between an atom of the substrate and one of the film.", "interface_dipole_eV": "How far joining raises the film's levels against the substrate's, from where a common vacuum level puts them."}, "search": ["the learned potential PET-MAD, with D3's dispersion, relaxed 32 placings of 2 pairs of endings, and has a work of separation of 0.58 J/m² for this one", "CuAlO₂ ends, before relaxing and in one cell of its face, in CuO₂, Al₂ at 0.8 Å, CuO₂ at 1.6 Å, CuO₂ at 2.5 Å", "GaAs(100) is made neutral by a partly filled outer plane, and ends, before relaxing and in 2 cells of its face, in Ga, As₂ at 1.4 Å, Ga₂ at 2.8 Å"], "other_endings": ["in the same DFT with GaAs ending in As, Ga₂ at 1.4 Å, As₂ at 2.8 Å, which ranks 0.15 J/m² behind: valence offset +1.06 eV, conduction offset −1.13 eV, dipole +0.88 eV and work of separation 0.82 J/m², with a bare ionisation energy of 5.99 eV for GaAs and Ga–O nearest across (its joined cell's furthest atom, of As, moved 1.77 Å; less sure, for states deep in a bare slab's gap and a rearranged joined cell)"], "bonding": "shortest distance across 2.03 Å (Ga–O, the film's atom first); contacts within 1.17 times their covalent radii and 0.7 Å of both atoms' shortest: Ga–O 3.1 per nm² at 2.03 Å, As–Cu 3.1 per nm² at 2.44 Å", "structure": {"cell_A": [[5.667, 0.0, 0.0], [0.0, 11.297, 0.0], [0.0, 0.0, 56.0]], "symbols": "Cu O O Al Al Cu O O Cu O O Al Al Cu O O Cu O O Al Al Cu O O Cu O O Al Al Cu O O Cu O O Al Al Cu O O Cu O O Al Al Cu O O Cu O O Al Al Cu O O Cu O O Al Al Cu O O Cu O O Al Al Cu O O Cu O O Al Al Cu O O Cu O O Al Al Cu O O Cu O O Al Al Cu O O Cu O O Al Al Cu O O Cu O O Al Al Cu O O Cu O O Al Al Cu O O Cu O O Al Al Cu O O Ga As As Ga Ga As As Ga Ga As As Ga Ga As As Ga Ga As As Ga Ga As As Ga Ga As As Ga Ga As As Ga Ga As As Ga Ga As As Ga Ga As As Ga Ga As As Ga Ga As As Ga Ga As As Ga Ga As As Ga Ga As As Ga", "substrate_atoms": 128, "positions_from_the_learned_potential_A": [[0.0, 2.82, 7.3], [5.67, 0.96, 7.33], [5.66, 4.68, 7.33], [1.42, 0.2, 8.15], [1.42, 5.44, 8.15], [2.83, 8.47, 8.96], [2.83, 10.34, 8.86], [2.83, 6.6, 8.86], [1.42, 2.82, 9.84], [1.42, 0.97, 9.84], [1.42, 4.68, 9.84], [5.67, 11.27, 10.6], [5.67, 5.67, 10.6], [1.42, 8.47, 11.4], [1.42, 10.32, 11.41], [1.42, 6.62, 11.41], [0.0, 2.82, 12.24], [0.0, 0.96, 12.24], [5.67, 4.69, 12.24], [1.42, 0.0, 13.06], [1.42, 5.65, 13.06], [2.83, 8.47, 13.88], [2.83, 10.33, 13.88], [2.83, 6.61, 13.88], [1.42, 2.82, 14.69], [1.42, 0.96, 14.69], [1.42, 4.69, 14.69], [0.0, 0.0, 15.51], [0.0, 5.65, 15.51], [1.42, 8.47, 16.33], [1.42, 10.33, 16.33], [1.42, 6.61, 16.33], [0.0, 2.82, 17.15], [0.0, 0.96, 17.15], [0.0, 4.69, 17.15], [1.42, 0.0, 17.97], [1.42, 5.65, 17.97], [2.83, 8.47, 18.78], [2.83, 10.33, 18.78], [2.83, 6.61, 18.78], [1.42, 2.82, 19.6], [1.42, 0.96, 19.6], [1.42, 4.69, 19.6], [0.0, 0.0, 20.42], [0.0, 5.65, 20.42], [1.42, 8.47, 21.24], [1.42, 10.34, 21.25], [1.41, 6.6, 21.25], [0.0, 2.82, 22.09], [0.01, 0.97, 22.08], [5.67, 4.68, 22.08], [1.42, 0.02, 22.88], [1.41, 5.63, 22.88], [2.82, 8.48, 23.62], [2.83, 10.33, 23.67], [2.82, 6.63, 23.66], [1.42, 2.82, 24.56], [1.42, 0.94, 24.64], [1.42, 4.71, 24.64], [5.64, 11.11, 25.3], [5.61, 5.79, 25.33], [1.42, 8.47, 26.33], [1.45, 10.4, 26.24], [1.39, 6.55, 26.24], [2.83, 2.82, 7.3], [2.83, 0.96, 7.33], [2.83, 4.68, 7.33], [4.25, 0.2, 8.15], [4.25, 5.44, 8.15], [5.66, 8.47, 8.96], [5.67, 10.34, 8.86], [5.66, 6.6, 8.86], [4.25, 2.82, 9.84], [4.25, 0.97, 9.84], [4.25, 4.68, 9.84], [2.83, 11.27, 10.6], [2.83, 5.67, 10.6], [4.25, 8.47, 11.4], [4.25, 10.32, 11.41], [4.25, 6.62, 11.41], [2.83, 2.82, 12.24], [2.83, 0.96, 12.24], [2.83, 4.69, 12.24], [4.25, 0.0, 13.06], [4.25, 5.65, 13.06], [5.67, 8.47, 13.88], [5.67, 10.33, 13.88], [5.67, 6.61, 13.88], [4.25, 2.82, 14.69], [4.25, 0.96, 14.69], [4.25, 4.69, 14.69], [2.83, 0.0, 15.51], [2.83, 5.65, 15.51], [4.25, 8.47, 16.33], [4.25, 10.33, 16.33], [4.25, 6.61, 16.33], [2.83, 2.82, 17.15], [2.83, 0.96, 17.15], [2.83, 4.69, 17.15], [4.25, 0.0, 17.97], [4.25, 5.65, 17.97], [5.67, 8.47, 18.78], [5.67, 10.33, 18.78], [5.67, 6.61, 18.78], [4.25, 2.82, 19.6], [4.25, 0.96, 19.6], [4.25, 4.69, 19.6], [2.83, 0.0, 20.42], [2.83, 5.65, 20.42], [4.25, 8.47, 21.24], [4.25, 10.34, 21.25], [4.25, 6.6, 21.25], [2.83, 2.83, 22.09], [2.84, 0.97, 22.08], [2.83, 4.68, 22.08], [4.25, 0.02, 22.87], [4.25, 5.64, 22.87], [0.02, 8.46, 23.62], [0.02, 10.31, 23.66], [0.01, 6.62, 23.67], [4.25, 2.82, 24.51], [4.27, 0.96, 24.58], [4.24, 4.69, 24.58], [2.89, 11.16, 25.33], [2.86, 5.84, 25.3], [4.25, 8.47, 27.14], [4.26, 10.32, 26.12], [4.24, 6.62, 26.13], [4.24, 8.46, 48.7], [2.63, 4.43, 48.61], [0.2, 6.85, 48.61], [1.42, 2.81, 47.11], [4.25, 5.63, 47.1], [0.0, 4.22, 45.66], [2.84, 7.06, 45.66], [4.26, 2.81, 44.26], [1.42, 5.64, 44.26], [2.84, 4.23, 42.85], [0.01, 7.05, 42.85], [1.42, 2.81, 41.44], [4.26, 5.64, 41.44], [0.01, 4.23, 40.03], [2.84, 7.05, 40.03], [4.26, 8.46, 38.62], [1.42, 5.64, 38.62], [2.84, 4.23, 37.2], [0.01, 7.05, 37.2], [1.42, 2.81, 35.79], [4.26, 5.64, 35.79], [0.01, 4.23, 34.38], [2.84, 7.05, 34.38], [4.26, 8.46, 32.99], [1.47, 5.58, 32.98], [2.83, 4.2, 31.47], [0.0, 6.97, 31.66], [1.42, 8.47, 30.41], [4.33, 5.61, 30.11], [5.53, 4.15, 28.45], [3.04, 7.38, 28.93], [1.39, 5.93, 28.15], [4.24, 2.81, 48.7], [2.63, 10.08, 48.61], [0.2, 1.2, 48.61], [1.42, 8.46, 47.11], [4.25, 11.28, 47.1], [0.0, 9.87, 45.66], [2.84, 1.41, 45.66], [4.26, 8.46, 44.26], [1.42, 11.29, 44.26], [2.84, 9.88, 42.85], [0.01, 1.4, 42.85], [1.42, 8.46, 41.44], [4.26, 11.29, 41.44], [0.01, 9.88, 40.03], [2.84, 1.4, 40.03], [4.26, 2.81, 38.62], [1.42, 11.29, 38.62], [2.84, 9.88, 37.2], [0.01, 1.4, 37.2], [1.42, 8.46, 35.79], [4.26, 11.29, 35.79], [0.01, 9.88, 34.38], [2.84, 1.4, 34.38], [4.26, 2.82, 32.92], [1.37, 0.05, 32.98], [2.85, 9.96, 31.66], [0.01, 1.44, 31.47], [1.42, 2.82, 29.94], [4.18, 0.03, 30.11], [5.47, 9.55, 28.93], [2.98, 1.49, 28.46], [1.46, 11.0, 28.16]], "relaxed_positions_A": [[0.0, 2.82, 7.3], [5.67, 0.96, 7.33], [5.66, 4.68, 7.33], [1.42, 0.2, 8.15], [1.42, 5.44, 8.15], [2.83, 8.47, 8.96], [2.83, 10.34, 8.86], [2.83, 6.6, 8.86], [1.42, 2.82, 9.84], [1.42, 0.97, 9.84], [1.42, 4.68, 9.84], [5.67, 11.27, 10.6], [5.67, 5.67, 10.6], [1.42, 8.47, 11.4], [1.42, 10.32, 11.41], [1.42, 6.62, 11.41], [0.0, 2.82, 12.24], [0.0, 0.96, 12.24], [5.67, 4.69, 12.24], [1.42, 0.0, 13.06], [1.42, 5.65, 13.06], [2.83, 8.47, 13.88], [2.83, 10.33, 13.88], [2.83, 6.61, 13.88], [1.42, 2.82, 14.69], [1.42, 0.96, 14.69], [1.42, 4.69, 14.69], [0.0, 0.0, 15.51], [0.0, 5.65, 15.51], [1.42, 8.47, 16.33], [1.42, 10.33, 16.33], [1.42, 6.61, 16.33], [0.0, 2.82, 17.15], [0.0, 0.96, 17.15], [0.0, 4.69, 17.15], [1.42, 0.0, 17.97], [1.42, 5.65, 17.97], [2.83, 8.47, 18.78], [2.83, 10.33, 18.78], [2.83, 6.61, 18.78], [1.42, 2.82, 19.6], [1.42, 0.96, 19.6], [1.42, 4.69, 19.6], [0.0, 0.0, 20.42], [0.0, 5.65, 20.42], [1.42, 8.47, 21.23], [1.42, 10.34, 21.24], [1.41, 6.61, 21.24], [0.0, 2.82, 22.08], [0.0, 0.97, 22.07], [5.67, 4.68, 22.06], [1.42, 0.02, 22.88], [1.41, 5.63, 22.88], [2.81, 8.48, 23.62], [2.83, 10.33, 23.66], [2.82, 6.63, 23.65], [1.42, 2.82, 24.52], [1.41, 0.95, 24.6], [1.42, 4.7, 24.6], [5.64, 11.11, 25.3], [5.62, 5.77, 25.32], [1.42, 8.47, 26.4], [1.45, 10.42, 26.21], [1.39, 6.53, 26.21], [2.83, 2.82, 7.3], [2.83, 0.96, 7.33], [2.83, 4.68, 7.33], [4.25, 0.2, 8.15], [4.25, 5.44, 8.15], [5.66, 8.47, 8.96], [5.67, 10.34, 8.86], [5.66, 6.6, 8.86], [4.25, 2.82, 9.84], [4.25, 0.97, 9.84], [4.25, 4.68, 9.84], [2.83, 11.27, 10.6], [2.83, 5.67, 10.6], [4.25, 8.47, 11.4], [4.25, 10.32, 11.41], [4.25, 6.62, 11.41], [2.83, 2.82, 12.24], [2.83, 0.96, 12.24], [2.83, 4.69, 12.24], [4.25, 0.0, 13.06], [4.25, 5.65, 13.06], [5.67, 8.47, 13.88], [5.67, 10.33, 13.88], [5.67, 6.61, 13.88], [4.25, 2.82, 14.69], [4.25, 0.96, 14.69], [4.25, 4.69, 14.69], [2.83, 0.0, 15.51], [2.83, 5.65, 15.51], [4.25, 8.47, 16.33], [4.25, 10.33, 16.33], [4.25, 6.61, 16.33], [2.83, 2.82, 17.15], [2.83, 0.96, 17.15], [2.83, 4.69, 17.15], [4.25, 0.0, 17.97], [4.25, 5.65, 17.97], [5.67, 8.47, 18.78], [5.67, 10.33, 18.78], [5.67, 6.61, 18.78], [4.25, 2.82, 19.6], [4.25, 0.96, 19.6], [4.25, 4.69, 19.6], [2.83, 0.0, 20.42], [2.83, 5.65, 20.42], [4.25, 8.47, 21.24], [4.25, 10.34, 21.24], [4.25, 6.61, 21.24], [2.83, 2.83, 22.08], [2.83, 0.97, 22.06], [2.83, 4.68, 22.07], [4.25, 0.02, 22.87], [4.25, 5.63, 22.87], [0.02, 8.46, 23.62], [0.02, 10.31, 23.65], [0.0, 6.61, 23.67], [4.25, 2.82, 24.48], [4.27, 0.96, 24.55], [4.23, 4.68, 24.55], [2.88, 11.18, 25.32], [2.86, 5.84, 25.3], [4.25, 8.47, 27.08], [4.25, 10.35, 26.12], [4.25, 6.59, 26.12], [4.24, 8.46, 48.68], [2.63, 4.44, 48.59], [0.2, 6.85, 48.59], [1.42, 2.82, 47.09], [4.25, 5.64, 47.09], [0.0, 4.23, 45.64], [2.84, 7.06, 45.65], [4.26, 2.82, 44.24], [1.42, 5.64, 44.24], [2.84, 4.23, 42.83], [0.0, 7.06, 42.83], [1.42, 2.82, 41.42], [4.26, 5.64, 41.42], [0.0, 4.23, 40.01], [2.84, 7.06, 40.01], [4.26, 8.47, 38.6], [1.42, 5.64, 38.6], [2.84, 4.23, 37.19], [0.0, 7.06, 37.19], [1.42, 2.82, 35.78], [4.26, 5.64, 35.78], [0.0, 4.23, 34.37], [2.84, 7.06, 34.37], [4.26, 8.47, 32.98], [1.46, 5.59, 32.97], [2.83, 4.21, 31.45], [-0.01, 6.98, 31.65], [1.42, 8.47, 30.4], [4.3, 5.64, 30.09], [5.52, 4.15, 28.44], [3.0, 7.39, 28.88], [1.34, 5.94, 28.15], [4.24, 2.81, 48.68], [2.63, 10.09, 48.59], [0.2, 1.2, 48.59], [1.42, 8.47, 47.09], [4.25, 11.29, 47.09], [0.0, 9.88, 45.64], [2.84, 1.41, 45.65], [4.26, 8.47, 44.24], [1.42, 11.29, 44.24], [2.84, 9.88, 42.83], [0.0, 1.41, 42.83], [1.42, 8.47, 41.42], [4.26, 11.29, 41.42], [0.0, 9.88, 40.01], [2.84, 1.41, 40.01], [4.26, 2.82, 38.6], [1.42, 11.29, 38.6], [2.84, 9.88, 37.19], [0.0, 1.41, 37.19], [1.42, 8.47, 35.78], [4.26, 11.29, 35.78], [0.0, 9.88, 34.37], [2.84, 1.41, 34.37], [4.26, 2.82, 32.91], [1.38, 0.05, 32.97], [2.85, 9.96, 31.65], [0.02, 1.43, 31.45], [1.42, 2.82, 29.93], [4.21, 0.0, 30.09], [5.51, 9.55, 28.88], [2.99, 1.49, 28.44], [1.51, 11.0, 28.16]], "largest_force_eV_per_A": 0.046}, "notes_on_the_results": {"warnings": ["GaAs's bare levels, and so the dipole, are those of its partly filled plane, and may be far from a real surface's. So may the line-up, where the crystals hardly bond."]}, "run_times": ["structure search with the learned potential PET-MAD and D3 (192 atoms): 451 s on 16 vCPUs (AMD EPYC).", "r²SCAN+rVV10 potentials and edges of a bulk crystal in our DFT code, 2 runs (2 to 8 atoms): 6 to 9 s each on 16 vCPUs (Intel Xeon).", "HSE06 band edges of a bulk crystal in our DFT code, 2 runs (2 to 8 atoms): 10 to 11 s each on 16 vCPUs (Intel Xeon).", "r²SCAN+rVV10 relaxation of a slab in our DFT code, 5 runs (64 to 192 atoms): 99 to 1,240 s each on 16 vCPUs (AMD EPYC, Intel Xeon).", "r²SCAN+rVV10 single point of a slab in our DFT code, 5 runs (64 to 192 atoms): 45 to 319 s each on 16 vCPUs (AMD EPYC, Intel Xeon)."]}